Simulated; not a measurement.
{"property": "how strain changes a point defect's energies", "host": "wurtzite BeO", "formula": "BeO", "defect": "B on a site of Be paired with Li on a site of Be", "symbol": "B_Be–Li_Be", "method": "Plane-wave PAW DFT, in a supercell of 300 sites with one k-point at Γ, Gaussian smearing of 0.01 eV and no symmetry, at 0 K and without vibrations, dispersion or spin–orbit coupling. Each charge starts from its own lowest site, structure and spin, which a search of many sites, rebonded shapes and random moves had found in r²SCAN and HSE06, without strain and with an older build. HSE06 relaxed the atoms to 0.005 eV/Å without strain, and to 0.01 at each strain of the series. DD-r²SCAN, r²SCAN and HSEsol each moved the atoms again, without strain. Each method has its own lattice and elastic constants, and its cutoff's middle is 510 eV in HSE06, 570 eV in DD-r²SCAN, 570 eV in r²SCAN and 570 eV in HSEsol. DD-r²SCAN is a dielectric-dependent global hybrid on r²SCAN, whose 33.8% of exact exchange is the inverse of r²SCAN's optical permittivity. G₀W₀ gives only the slope of the host's gap, on r²SCAN's orbitals and lattice and among 6×6×4 k-points. Each relaxed cell was searched for lower electronic states, with an open shell's net spin held. A strained one starts from the unstrained structure and magnetic order, so another form may come lower under strain. Dipoles come from the stress less the perfect supercell's, averaged over the defect's own symmetry. Charged formation energies have Kumagai and Oba's correction, with r²SCAN's static permittivity and its slope in the strain. Their dipoles take the band edge's own slope, in place of the program's estimated offset.", "known_error": "Against measurements, and as a share of their mean size, HSE06 missed the volumes of 12 dopants in Si, Ge, GaAs and diamond by 20% on average, the pressure shifts of 16 levels in Si, Ge, GaAs and InP by 19%, and the traceless dipoles of 6 defects in Si and diamond by 26%, with every clear sign right. Most of those levels' shifts are largely the band's own. No other host was checked, and so no oxide or nitride.", "definitions": "Strain and stress are positive in tension. The conventional cell's a lies along x and its b in the plane of x and y, and tensors are listed as xx, yy, zz, yz, xz and xy. The elastic dipole is minus the formation energy's slope in the strain, with the atoms' chemical potentials fixed. The relaxation volume is that energy's slope in the pressure, where 1 Å³ is 6.24 meV/GPa. It's the crystal's change of volume at a fixed number of sites. An atom's listed neighbours are only its nearest, and may leave out bonds that are over about a tenth longer. A charged defect's values depend on where its electrons go, and have the Fermi level tied to the valence band's top unless they name the conduction band. Where a strain splits either edge, dipoles and slopes take its mean, while the series takes the highest valence state and the lowest conduction one. Under biaxial strain the crystal is a film on the named plane with a free face, and under uniaxial stress a bar along the named direction with free sides, both by linear elasticity. Slopes are for the printed orientation under each equivalent plane or direction. The series takes at each sign the one that lowers the energy most, as if the defect could turn. Each charge is oriented and turned by itself, so the difference of two charges' printed slopes needn't be a level's. The values hold only for the printed form and its copies under the host's symmetry. Any form on an unlike site or along an unlike bond (basal instead of along c, or the reverse) wasn't strained, though it can lie close in energy and have slopes of the other sign.", "notes": ["At the charge -2: In the search this pair lay above its separated parts at every Fermi level, so it isn't bound, and would last only while they can't move.", "By the search it can also take the charge -6 and -4, at which it wasn't strained.", "r²SCAN has no value for the charge +1, since its spin was shared out differently."], "host_crystal": {"space_group": "P6_3mc", "a_b_c_Å": {"HSE06": [2.684, 2.684, 4.357], "DD-r²SCAN": [2.669, 2.669, 4.333], "r²SCAN": [2.691, 2.691, 4.371], "HSEsol": [2.672, 2.672, 4.336]}, "volume_per_atom_Å3": {"HSE06": 6.8, "DD-r²SCAN": 6.68, "r²SCAN": 6.85, "HSEsol": 6.7}, "bulk_modulus_GPa": {"HSE06": 228, "DD-r²SCAN": 240, "r²SCAN": 225, "HSEsol": 234}, "elastic_constants_in_HSE06_GPa": {"C11": 464, "C12": 128, "C13": 91, "C33": 503, "C44": 150, "C66": 168}, "band_gap_eV": {"HSE06": 9.65, "DD-r²SCAN": 12.01, "r²SCAN": 8.56, "HSEsol": 9.7}, "gap_under_pressure_meV_per_GPa": {"HSE06": 50.0, "DD-r²SCAN": 50.8, "r²SCAN": 49.3, "HSEsol": 49.5, "G₀W₀": 54.0}, "dipole_to_add_per_unit_charge_for_the_conduction_band_in_HSE06_eV": [12.8, 12.8, 8.6, 0.0, 0.0, 0.0]}, "states": [{"charge": 1, "net_spin_μB": 1, "structure_in_HSE06": {"point_group_within_0.04_Å": "1", "in_words": "One B has 4 O at 1.46 to 1.52 Å, and lies on a site of Be, which in the perfect crystal has 4 neighbours at a mean 1.64 Å. One Li has 3 O at 1.75 to 1.80 Å and 1 O at 2.00 Å, and lies on a site of Be, which in the perfect crystal has 4 neighbours at a mean 1.64 Å. The largest moments, in μB, are 0.69 on O.", "nearest_atoms_Å": ["B -0.68 -1.12 0.00", "Li 0.68 1.12 0.00", "O -0.78 0.23 -0.53", "O -1.90 -1.87 -0.48", "O -0.66 -1.11 1.51", "O 0.57 -1.82 -0.49", "O 2.17 0.39 -0.57", "O 0.69 1.24 1.78", "O 0.70 3.03 -0.59"]}, "Bader_charges_and_volumes_in_HSE06": "B +2.41 e and 1.2 Å³; Li +0.87 e and 2.5 Å³; the perfect host's Be +1.75 e and 1.4 Å³; the perfect host's O -1.75 e and 12.2 Å³", "elastic_dipole_eV": {"HSE06": [3.1, 1.4, 7.7, 0.5, -0.4, 1.8], "DD-r²SCAN": [3.3, 1.9, 7.9, 0.6, -0.3, 1.7], "HSEsol": [2.7, 1.0, 7.8, 0.5, -0.4, 2.0]}, "relaxation_volume_Å3": {"HSE06": 2.9, "DD-r²SCAN": 2.9, "HSEsol": 2.6}, "relaxation_volume_with_the_Fermi_level_at_the_conduction_band_Å3": {"HSE06": 10.9, "DD-r²SCAN": 11.1, "HSEsol": 10.6}, "slopes_of_the_formation_energy": {"meV_per_%_of_biaxial_strain": {"(0 0 1)": {"HSE06": -17, "DD-r²SCAN": -24, "HSEsol": -8}}, "meV_per_%_of_strain_under_uniaxial_stress": {"[1 0 0]": {"HSE06": -17, "DD-r²SCAN": -18, "HSEsol": -13}, "[1 1 0]": {"HSE06": -21, "DD-r²SCAN": -22, "HSEsol": -19}, "[0 1 0]": {"HSE06": 18, "DD-r²SCAN": 13, "HSEsol": 23}}}}, {"charge": 0, "net_spin_μB": 0, "structure_in_HSE06": {"point_group_within_0.1_Å": "1", "in_words": "One B has 4 O at 1.45 to 1.52 Å, and lies on a site of Be, which in the perfect crystal has 4 neighbours at a mean 1.64 Å. One Li has 4 O at 1.79 to 1.85 Å, and lies on a site of Be, which in the perfect crystal has 4 neighbours at a mean 1.64 Å.", "nearest_atoms_Å": ["B -0.69 -1.17 0.00", "Li 0.69 1.17 0.00", "O -0.79 0.18 -0.52", "O -0.67 -1.17 1.52", "O 0.55 -1.88 -0.49", "O -1.92 -1.92 -0.48", "O 0.68 2.87 -0.57", "O 2.16 0.31 -0.56", "O 0.68 1.16 1.81"]}, "Bader_charges_and_volumes_in_HSE06": "B +2.41 e and 1.2 Å³; Li +0.87 e and 2.4 Å³", "elastic_dipole_eV": {"HSE06": [2.5, 3.7, 1.3, 0.1, -0.2, 0.9], "DD-r²SCAN": [2.4, 3.6, 1.1, 0.1, -0.2, 1.0], "r²SCAN": [2.4, 3.5, 1.1, 0.1, -0.2, 0.9], "HSEsol": [2.4, 3.5, 1.1, 0.1, -0.2, 0.9]}, "relaxation_volume_Å3": {"HSE06": 1.8, "DD-r²SCAN": 1.6, "r²SCAN": 1.7, "HSEsol": 1.6}, "slopes_of_the_formation_energy": {"meV_per_%_of_biaxial_strain": {"(0 0 1)": {"HSE06": -58, "DD-r²SCAN": -56, "r²SCAN": -55, "HSEsol": -55}}, "meV_per_%_of_strain_under_uniaxial_stress": {"[1 0 0], [0 1 0]": {"HSE06": -15, "DD-r²SCAN": -14, "r²SCAN": -14, "HSEsol": -14}, "[1 1 0]": {"HSE06": -36, "DD-r²SCAN": -35, "r²SCAN": -35, "HSEsol": -34}}}}, {"charge": -2, "net_spin_μB": 0, "structure_in_HSE06": {"point_group_within_0.1_Å": "1", "in_words": "One B lies between the sites, with 3 O at 1.49 to 1.56 Å and 2 Be at 1.84 to 1.85 Å. One Li has 4 O at 1.80 to 1.84 Å, and lies on a site of Be, which in the perfect crystal has 4 neighbours at a mean 1.64 Å. A site of Be, which in the perfect crystal has 4 neighbours at a mean 1.64 Å, is empty, with 3 O at 1.52 to 1.59 Å and 1 O at 1.87 Å from its middle. The host's other largest moves are Be by 0.38 Å and Be by 0.35 Å.", "nearest_atoms_Å": ["B -0.45 -0.21 -0.57", "Li 0.90 -0.30 1.38", "O -0.59 0.55 0.71", "O 0.86 -0.10 -1.35", "O -1.78 -0.15 -1.39", "O 2.36 0.59 0.79", "O 0.89 -0.28 3.18", "O 0.91 -2.04 0.89", "Be -1.49 -1.72 -0.67", "Be 0.57 -1.74 -0.63", "O -0.45 2.28 -1.41"]}, "Bader_charges_and_volumes_in_HSE06": "B +0.86 e and 5.0 Å³; Li +0.87 e and 2.4 Å³", "elastic_dipole_eV": {"HSE06": [16.5, 26.3, 5.7, -5.0, -0.2, 0.4], "DD-r²SCAN": [16.6, 26.9, 5.9, -5.2, -0.2, 0.4], "r²SCAN": [16.2, 26.1, 4.9, -5.1, -0.1, 0.5], "HSEsol": [16.2, 26.0, 4.7, -4.9, -0.1, 0.4]}, "relaxation_volume_Å3": {"HSE06": 11.4, "DD-r²SCAN": 11.0, "r²SCAN": 11.2, "HSEsol": 10.7}, "relaxation_volume_with_the_Fermi_level_at_the_conduction_band_Å3": {"HSE06": -4.6, "DD-r²SCAN": -5.3, "r²SCAN": -4.6, "HSEsol": -5.1}, "slopes_of_the_formation_energy": {"meV_per_%_of_biaxial_strain": {"(0 0 1)": {"HSE06": -408, "DD-r²SCAN": -415, "r²SCAN": -405, "HSEsol": -405}}, "meV_per_%_of_strain_under_uniaxial_stress": {"[1 0 0]": {"HSE06": -92, "DD-r²SCAN": -92, "r²SCAN": -91, "HSEsol": -89}, "[1 1 0]": {"HSE06": -188, "DD-r²SCAN": -193, "r²SCAN": -189, "HSEsol": -186}, "[0 1 0]": {"HSE06": -179, "DD-r²SCAN": -183, "r²SCAN": -178, "HSEsol": -177}}}}], "levels": [{"transition": "(+1/0)", "above_the_valence_band_eV": {"HSE06": 0.32, "DD-r²SCAN": 1.44, "HSEsol": 0.26}, "growth_of_its_distance_from_the_valence_band_meV_per_GPa": {"HSE06": -7, "DD-r²SCAN": -8, "HSEsol": -6}, "growth_of_its_distance_from_the_conduction_band_meV_per_GPa": {"HSE06": 57, "DD-r²SCAN": 59, "HSEsol": 56}}, {"transition": "(0/-2)", "notes": ["These charges' lowest forms are different centres, on unlike sites, along unlike axes or with their parts exchanged. So this level and its shifts hold only if the defect can move from one to the other."], "above_the_valence_band_eV": {"HSE06": 7.98, "DD-r²SCAN": 9.37, "r²SCAN": 7.16, "HSEsol": 8.08}, "growth_of_its_distance_from_the_valence_band_meV_per_GPa": {"HSE06": 30, "DD-r²SCAN": 29, "r²SCAN": 30, "HSEsol": 28}, "growth_of_its_distance_from_the_conduction_band_meV_per_GPa": {"HSE06": 20, "DD-r²SCAN": 21, "r²SCAN": 20, "HSEsol": 21}}], "agreement_of_the_methods": "Each of the defect's volumes and slopes has 3 to 4 methods. Of the 20 that aren't close to zero, they agree on every sign, and their range is a median 6% of the largest size. They agree on the order of the charges' volumes.", "series_in_HSE06": {"hydrostatic_pressure": {"volume_change_%": [-1.5, 0.0, 1.5], "pressure_GPa": [3.52, 0.0, -3.31], "band_gap_eV": [9.822, 9.65, 9.482], "charge_+1": {"change_in_formation_energy_meV": [60, 0, -62], "the_same_at_the_conduction_band_meV": [232, 0, -230], "mean_distance_from_B_to_its_4_nearest_O_Å": [1.495, 1.5, 1.504], "mean_distance_from_Li_to_its_3_nearest_O_Å": [1.767, 1.777, 1.787]}, "charge_0": {"change_in_formation_energy_meV": [37, 0, -39], "mean_distance_from_B_to_its_4_nearest_O_Å": [1.495, 1.5, 1.504], "mean_distance_from_Li_to_its_4_nearest_O_Å": [1.796, 1.81, 1.823]}, "charge_-2": {"change_in_formation_energy_meV": [241, 0, -243], "mean_distance_from_B_to_its_3_nearest_O_Å": [1.523, 1.528, 1.533], "mean_distance_from_Li_to_its_4_nearest_O_Å": [1.802, 1.814, 1.827]}, "(+1/0)_above_the_valence_band_eV": [0.294, 0.316, 0.34], "(0/-2)_between_different_centres_above_the_valence_band_eV": [8.078, 7.976, 7.874]}, "biaxial_strain_on_(0 0 1)": {"strain_%": [-2.0, -1.0, 0.0, 1.0, 2.0], "stress_GPa": [-12.24, -5.85, 0.0, 5.35, 10.21], "volume_change_per_unit_strain": 1.64, "band_gap_eV": [9.956, 9.838, 9.65, 9.426, 9.205], "rise_of_the_valence_top_beyond_its_mean_slope_meV": [127, 33, 0, -5, -15], "charge_+1": {"change_in_formation_energy_meV": [127, 42, 0, -29, -78], "the_same_at_the_conduction_band_meV": [433, 230, 0, -253, -523], "mean_distance_from_B_to_its_4_nearest_O_Å": [1.491, 1.495, 1.5, 1.504, 1.508], "mean_distance_from_Li_to_its_3_nearest_O_Å": [1.754, 1.765, 1.777, 1.789, 1.802]}, "charge_0": {"change_in_formation_energy_meV": [101, 54, 0, -61, -129], "mean_distance_from_B_to_its_4_nearest_O_Å": [1.491, 1.495, 1.5, 1.504, 1.509], "mean_distance_from_Li_to_its_4_nearest_O_Å": [1.779, 1.794, 1.81, 1.826, 1.843]}, "charge_-2": {"change_in_formation_energy_meV": [532, 335, 0, -408, -820], "mean_distance_from_B_to_its_3_nearest_O_Å": [1.518, 1.523, 1.528, 1.533, 1.538], "mean_distance_from_Li_to_its_4_nearest_O_Å": [1.786, 1.8, 1.814, 1.829, 1.844]}, "(+1/0)_above_the_valence_band_eV": [0.29, 0.328, 0.316, 0.284, 0.265], "(0/-2)_between_different_centres_above_the_valence_band_eV": [8.192, 8.116, 7.976, 7.803, 7.631]}, "uniaxial_stress_along_[1 0 0]_unless_another_is_named": {"strain_%": [-1.0, 0.0, 1.0], "stress_GPa": [-4.33, 0.0, 4.08], "volume_change_per_unit_strain": 0.62, "band_gap_eV": [9.714, 9.65, 9.565], "rise_of_the_valence_top_beyond_its_mean_slope_meV": [18, 0, -1], "charge_+1": {"direction": ["[0 1 0]", null, "[1 1 0]"], "change_in_formation_energy_meV": [-8, 0, -26], "the_same_at_the_conduction_band_meV": [56, 0, -111], "mean_distance_from_B_to_its_4_nearest_O_Å": [1.498, 1.5, 1.5], "mean_distance_from_Li_to_its_3_nearest_O_Å": [1.774, 1.777, 1.782]}, "charge_0": {"direction": ["[1 0 0]", null, "[1 1 0]"], "change_in_formation_energy_meV": [13, 0, -37], "mean_distance_from_B_to_its_4_nearest_O_Å": [1.498, 1.5, 1.501], "mean_distance_from_Li_to_its_4_nearest_O_Å": [1.804, 1.81, 1.817]}, "charge_-2": {"direction": ["[1 0 0]", null, "[1 1 0]"], "change_in_formation_energy_meV": [53, 0, -194], "mean_distance_from_B_to_its_3_nearest_O_Å": [1.524, 1.528, 1.53], "mean_distance_from_Li_to_its_4_nearest_O_Å": [1.809, 1.814, 1.821]}, "(+1/0)_above_the_valence_band_eV": [0.337, 0.316, 0.306], "(0/-2)_between_different_centres_above_the_valence_band_eV": [7.996, 7.976, 7.897]}}, "run_times": ["HSE06 relaxation and search for lower states of the perfect supercell, in the DFT code (300 atoms): 28 s on one H200.", "HSE06 relaxation and search for lower states, in the DFT code, 3 runs (300 atoms): 26 to 28 s each on one H100.", "HSE06 relaxations and searches for lower states under strain of the perfect supercell, in the DFT code, 5 runs (300 atoms): 34 to 61 s each on one H200.", "HSE06 relaxations and searches for lower states under strain, in the DFT code, 3 runs (300 atoms): 140 to 185 s each on one H100.", "DD-r²SCAN relaxation and search for lower states of the perfect supercell, in the DFT code (300 atoms): 45 s on one H200.", "DD-r²SCAN relaxation and search for lower states, in the DFT code, 3 runs (300 atoms): 38 to 43 s each on one H100.", "r²SCAN relaxation and search for lower states of the perfect supercell, in the DFT code (300 atoms): 181 s on 8 vCPUs (AMD EPYC).", "r²SCAN relaxation and search for lower states, in the DFT code, 3 runs (300 atoms): 123 to 552 s each on 8 vCPUs (AMD EPYC 9755).", "HSEsol relaxation and search for lower states of the perfect supercell, in the DFT code (300 atoms): 61 s on one H200.", "HSEsol relaxation and search for lower states, in the DFT code, 3 runs (300 atoms): 40 to 41 s each on one H100."]}